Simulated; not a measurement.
{"title": "Br dissolved in MoSi₂, between its sites and at its vacancies", "series": ["Br in silicides, at vacancies", "Br in silicides, between the sites", "Light impurities in MoSi₂, at Mo vacancies", "Light impurities in MoSi₂, at Si vacancies", "Light impurities in MoSi₂, between the sites"], "method": "Plane-wave PAW DFT in VASP 6.6.1, in a neutral periodic cell of the ideal crystal, of fixed size, with no spin–orbit coupling. The supercells have no spin, though PBEsol tested the guest's main structures for a moment. The learned potentials PET-OMat-S 1.0 and PET-MAD-S 1.6 proposed structures and shaped the optimiser's steps, and give none of the values. r²SCAN relaxed them with quicker settings: a coarse 2×2×2 k-mesh, a smearing of 0.2 eV, a cutoff of 400 eV, and softer PAW datasets, some with fewer semicore shells. Those also gave the guest's force constants, by central differences with the host held still. Its final energies are single points at 500 eV, with the recommended or harder datasets, on a 4×4×4 mesh in the coarse mesh's density (Harris's energy), extrapolated from a smearing of 0.1 eV to none. For those each structure was given any symmetry that it had within 0.1 Å, and stretched to those datasets' lattice, which was relaxed at 800 eV. r²SCAN+rVV10, PBEsol and RPBE gave single points at those structures on the coarse mesh, stretched to each one's own lattice (for r²SCAN+rVV10 only to first order, by the pressure), and take r²SCAN's correction for the mesh and its force constants. Each relaxed its own gases and elements.", "search": "Each potential relaxed the guest from starts all over the crystal and within 2.8 Å of each vacancy, and shook the lowest forms. Forms with a neighbour of another element in the vacancy, and the guest at that neighbour's site, were also sought. r²SCAN screened the unlike low ones by single points, and relaxed the likeliest. A lower form can be missed, and the guest meets no other defect or guest. Twenty random cases were searched again, harder and from another seed but with the same potentials. They gave no lower interstitial, and one trap that was 0.04 eV lower. ", "definitions": "A solution energy is that of putting one guest atom in the crystal, in the lowest form found, and is positive where that costs energy. It's static unless it has the zero-point energies, of the guest and the gas alone. At a vacancy the guest may take the empty site or lie beside it, and the removed atom joins its own pure element (body-centred cubic Mo; diamond-cubic Si), so those energies are lower in a crystal that is poor in that element, and the sites are not for one equilibrium. A binding energy is that gained when an interstitial guest meets a vacancy that is already there. A solubility is the guests per host atom in equilibrium with 1 bar of each named gas, for an ideal gas and guests that don't meet. Above about −2 it only says how far the guest's activity must fall for the solution to be dilute, and any compound that the guest forms with the host would cap it. Values at a temperature count the guest's own harmonic vibrations and its equivalent places, but not the host's vibrations, expansion, melting or changes of phase, which can be worth a decade or two. A relaxation volume is the defect's swelling of the crystal at a fixed shape: the rise in the cell's pressure times its volume, over the bulk modulus for an even scaling of the perfect crystal. A free crystal's can differ much where the crystal is anisotropic or its atoms shift under pressure, and a small one even in sign. The strain energy is roughly what the even swelling would release, and hasn't been taken off.", "known_errors": "We found no sound measurement for this sort of guest and host, so these values are unchecked. In tests, a still finer mesh moved solution and binding energies by up to 0.07 eV (6%) in eight cases, harder datasets at 600 eV by up to 0.04 eV (1%) in six, and a self-consistent density moved five solution energies by up to 0.03 eV (1%). Seventeen metals' vacancies were within 3% of a second program's. The fine mesh's own correction can be 0.6 eV (20 to 60%), so the other methods, which borrow it, aren't wholly independent. The cell's size wasn't tested. Relaxation volumes come from the coarse mesh, and were up to 12% off for five interstitials, and probably about 20% for copper's vacancy, though one doubtful test gave 50%.", "doubts": ["Some of these results are doubtful; see the notes after them."], "host": {"name": "MoSi₂", "structure": "tetragonal MoSi₂ type", "space_group": "I4/mmm (139)", "r²SCAN lattice constants, Å": [3.204, 3.204, 7.823], "r²SCAN bulk modulus, under a uniform stretch with no relaxation, GPa": 222, "supercell": "192 sites, about 15 Å or more from their images", "formation energy, eV per atom": {"r²SCAN": -0.46, "r²SCAN+rVV10": -0.49, "PBEsol": -0.6, "RPBE": -0.47}, "r²SCAN mean Bader charges, e": {"Mo": 0.13, "Si": -0.07}}, "forms": {"as an interstitial": {"solution energy, eV": {"from Br₂ gas": {"static": {"r²SCAN": 9.3, "r²SCAN+rVV10": 9.16, "PBEsol": 8.76, "RPBE": 9.1}, "with zero-point energies": {"r²SCAN": 9.32, "r²SCAN+rVV10": 9.18, "PBEsol": 8.79, "RPBE": 9.13}}, "from HBr, leaving H₂": {"static": {"r²SCAN": 9.84, "r²SCAN+rVV10": 9.69, "PBEsol": 9.29, "RPBE": 9.58}, "with zero-point energies": {"r²SCAN": 9.84, "r²SCAN+rVV10": 9.7, "PBEsol": 9.3, "RPBE": 9.59}}}, "agreement": "r²SCAN, r²SCAN+rVV10, PBEsol and RPBE put the static solution energy from Br₂ gas from 8.76 to 9.30 eV, a spread of 6% of r²SCAN's value.", "log₁₀ of the solubility in this form": {"under Br₂": {"100 °C": {"r²SCAN": -130.3, "r²SCAN+rVV10": -128.4, "PBEsol": -123.1, "RPBE": -127.7}, "400 °C": {"r²SCAN": -74.2, "r²SCAN+rVV10": -73.1, "PBEsol": -70.2, "RPBE": -72.7}, "800 °C": {"r²SCAN": -48.1, "r²SCAN+rVV10": -47.4, "PBEsol": -45.6, "RPBE": -47.2}}, "under HBr and H₂": {"100 °C": {"r²SCAN": -138.0, "r²SCAN+rVV10": -136.0, "PBEsol": -130.6, "RPBE": -134.6}, "400 °C": {"r²SCAN": -78.7, "r²SCAN+rVV10": -77.5, "PBEsol": -74.6, "RPBE": -76.7}, "800 °C": {"r²SCAN": -51.0, "r²SCAN+rVV10": -50.3, "PBEsol": -48.5, "RPBE": -49.8}}}, "r²SCAN's lowest form": {"form": "The guest is on a site of Si, 0.05 Å from its centre. Site with no atom of its own within 0.7 Å: Si (2.6 Å from the guest). An atom of Si (2.9 Å from the guest) lies off the sites, or shares one. An atom of Si (3.4 Å from the guest) lies off the sites, or shares one.", "guest's nearest atoms' distances, Å": {"Mo": [2.58, 2.75, 2.75, 2.76, 2.76], "Si": [2.72, 2.72, 2.75, 2.75, 2.92, 3.21, 3.23, 3.23, 3.26]}, "guest's Bader charge, e": -0.56, "guest's Bader volume, Å³": 16.7, "quanta of the guest's vibrations, meV": [22, 23, 24], "relaxation volume, Å³": 27.2, "strain energy of the fixed cell, eV": 0.2, "atoms around the guest (x y z from it, Å)": "Mo -0.02 0.00 2.58; Si 1.66 -1.70 1.32; Si 1.66 1.70 1.32; Si -1.71 1.69 1.32; Si -1.71 -1.69 1.32; Mo 1.67 -1.72 -1.35; Mo 1.67 1.72 -1.35; Mo -1.71 -1.69 -1.34; Mo -1.71 1.69 -1.34; Si -0.83 0.00 -2.80; Si 3.21 0.00 -0.03; Si -0.02 3.23 -0.03; Si -0.02 -3.23 -0.03; Si -3.26 0.00 -0.03; Si 1.38 0.00 -3.11"}}, "at the Mo vacancy": {"lone vacancy's formation energy, eV": {"r²SCAN": 4.01, "r²SCAN+rVV10": 4.09, "PBEsol": 3.86, "RPBE": 3.62}, "solution energy, with the making of the vacancy, eV": {"from Br₂ gas": {"static": {"r²SCAN": 8.01, "r²SCAN+rVV10": 7.84, "PBEsol": 7.21, "RPBE": 7.69}, "with zero-point energies": {"r²SCAN": 8.03, "r²SCAN+rVV10": 7.87, "PBEsol": 7.23, "RPBE": 7.72}}, "from HBr, leaving H₂": {"static": {"r²SCAN": 8.55, "r²SCAN+rVV10": 8.37, "PBEsol": 7.74, "RPBE": 8.17}, "with zero-point energies": {"r²SCAN": 8.55, "r²SCAN+rVV10": 8.38, "PBEsol": 7.74, "RPBE": 8.18}}}, "binding energy, eV": {"static": {"r²SCAN": 5.3, "r²SCAN+rVV10": 5.4, "PBEsol": 5.42, "RPBE": 5.03}, "with zero-point energies": {"r²SCAN": 5.3, "r²SCAN+rVV10": 5.4, "PBEsol": 5.42, "RPBE": 5.03}}, "agreement": "r²SCAN, r²SCAN+rVV10, PBEsol and RPBE put the static binding energy from 5.03 to 5.42 eV, a spread of 7% of r²SCAN's value.", "log₁₀ of the vacancies per host atom that would trap half of the guests": {"100 °C": {"r²SCAN": -71.4, "r²SCAN+rVV10": -72.9, "PBEsol": -73.1, "RPBE": -67.8}, "400 °C": {"r²SCAN": -39.5, "r²SCAN+rVV10": -40.3, "PBEsol": -40.4, "RPBE": -37.5}, "800 °C": {"r²SCAN": -24.7, "r²SCAN+rVV10": -25.3, "PBEsol": -25.3, "RPBE": -23.5}}, "in r²SCAN": {"form": "The guest lies 0.81 Å from the nearest site, which is one of Mo. Site with no atom of its own within 0.7 Å: Mo (0.8 Å from the guest).", "guest's nearest atoms' distances, Å": {"Si": [2.21, 2.51, 2.51, 2.51, 2.51]}, "guest's Bader charge, e": -0.94, "guest's Bader volume, Å³": 18.0, "quanta of the guest's vibrations, meV": [19, 19, 33], "relaxation volume, Å³": 12.9, "strain energy of the fixed cell, eV": 0.05, "atoms around the guest (x y z from it, Å)": "Si 0.00 0.00 -2.21; Si -1.74 -1.74 -0.48; Si 1.74 1.74 -0.48; Si -1.74 1.74 -0.48; Si 1.74 -1.74 -0.48; Si -1.59 1.59 2.09; Si 1.59 -1.59 2.09; Si -1.59 -1.59 2.09; Si 1.59 1.59 2.09; Mo -3.25 0.00 0.83; Mo 0.00 3.25 0.83; Mo 3.25 0.00 0.83; Mo 0.00 -3.25 0.83; Si 0.00 0.00 3.40"}}, "at the Si vacancy": {"lone vacancy's formation energy, eV": {"r²SCAN": 2.37, "r²SCAN+rVV10": 2.5, "PBEsol": 2.59, "RPBE": 2.14}, "solution energy, with the making of the vacancy, eV": {"from Br₂ gas": {"static": {"r²SCAN": 4.51, "r²SCAN+rVV10": 4.33, "PBEsol": 3.96, "RPBE": 4.54}, "with zero-point energies": {"r²SCAN": 4.54, "r²SCAN+rVV10": 4.36, "PBEsol": 3.99, "RPBE": 4.56}}, "from HBr, leaving H₂": {"static": {"r²SCAN": 5.05, "r²SCAN+rVV10": 4.86, "PBEsol": 4.49, "RPBE": 5.01}, "with zero-point energies": {"r²SCAN": 5.06, "r²SCAN+rVV10": 4.87, "PBEsol": 4.5, "RPBE": 5.03}}}, "binding energy, eV": {"static": {"r²SCAN": 7.16, "r²SCAN+rVV10": 7.33, "PBEsol": 7.39, "RPBE": 6.71}, "with zero-point energies": {"r²SCAN": 7.16, "r²SCAN+rVV10": 7.32, "PBEsol": 7.39, "RPBE": 6.7}}, "agreement": "r²SCAN, r²SCAN+rVV10, PBEsol and RPBE put the static binding energy from 6.71 to 7.39 eV, a spread of 9% of r²SCAN's value.", "log₁₀ of the vacancies per host atom that would trap half of the guests": {"100 °C": {"r²SCAN": -96.1, "r²SCAN+rVV10": -98.4, "PBEsol": -99.3, "RPBE": -90.0}, "400 °C": {"r²SCAN": -53.1, "r²SCAN+rVV10": -54.3, "PBEsol": -54.8, "RPBE": -49.7}, "800 °C": {"r²SCAN": -33.1, "r²SCAN+rVV10": -33.9, "PBEsol": -34.2, "RPBE": -31.0}}, "in r²SCAN": {"form": "The guest is on a site of Si, 0.04 Å from its centre.", "guest's nearest atoms' distances, Å": {"Mo": [2.6, 2.64, 2.64, 2.64, 2.64], "Si": [2.73, 2.74, 2.74, 2.74, 2.74, 3.23, 3.23, 3.23, 3.23]}, "guest's Bader charge, e": -0.55, "guest's Bader volume, Å³": 15.9, "quanta of the guest's vibrations, meV": [25, 25, 25], "relaxation volume, Å³": 6.9, "strain energy of the fixed cell, eV": 0.01, "atoms around the guest (x y z from it, Å)": "Mo 0.00 0.00 2.60; Mo 1.61 -1.61 -1.33; Mo -1.61 -1.61 -1.33; Mo 1.61 1.61 -1.33; Mo -1.61 1.61 -1.33; Si 0.00 0.00 -2.73; Si -1.69 1.69 1.34; Si 1.69 -1.69 1.34; Si -1.69 -1.69 1.34; Si 1.69 1.69 1.34; Si -3.23 0.00 -0.04; Si 0.00 3.23 -0.04; Si 3.23 0.00 -0.04; Si 0.00 -3.23 -0.04"}}}, "notes_on_the_results": {"doubts": ["Vacancies' energies converge slowly with the cell's size in MoSi₂ and WSi₂. ", "In the lowest interstitial at least one of the host's atoms has left its own site, which may take a high barrier. The values assume that such an atom stays near, though it may go off altogether and leave the guest with a vacancy."]}, "run_times": ["a perfect crystal, relaxed in r²SCAN in VASP, 4 runs (1 to 3 atoms): 74 to 603 s each on 32 vCPUs (AMD EPYC, Intel Xeon).", "a perfect crystal, relaxed in PBEsol in VASP, 3 runs (1 to 3 atoms): 35 to 330 s each on 32 vCPUs (AMD EPYC).", "a perfect crystal, relaxed in RPBE in VASP, 3 runs (1 to 3 atoms): 33 to 336 s each on 32 vCPUs (AMD EPYC, Intel Xeon).", "a perfect crystal, relaxed in r²SCAN+rVV10 in VASP, 3 runs (1 to 3 atoms): 50 to 656 s each on 32 vCPUs (AMD EPYC).", "a reference gas, relaxed in r²SCAN in VASP, with its vibrations, 3 runs (2 atoms): 171 to 225 s each on 16 vCPUs (AMD EPYC).", "a reference gas, relaxed in PBEsol in VASP, with its vibrations, 3 runs (2 atoms): 78 to 195 s each on 16 vCPUs (AMD EPYC).", "a reference gas, relaxed in RPBE in VASP, with its vibrations, 3 runs (2 atoms): 80 to 177 s each on 16 vCPUs (AMD EPYC).", "a reference gas, relaxed in r²SCAN+rVV10 in VASP, with its vibrations, 3 runs (2 atoms): 389 to 766 s each on 16 vCPUs (AMD EPYC).", "single points in r²SCAN and r²SCAN+rVV10 in VASP, with Bader charges by critic2, and r²SCAN's levels on the fine mesh, 12 runs (191 to 193 atoms): 5,905 to 15,867 s each on 32 vCPUs (AMD EPYC, Intel Xeon).", "a PBEsol single point in VASP, on the coarse mesh, 12 runs (191 to 193 atoms): 1,618 to 2,799 s each on 16 vCPUs (AMD EPYC, Intel Xeon).", "a RPBE single point in VASP, on the coarse mesh, 12 runs (191 to 193 atoms): 1,618 to 4,916 s each on 16 vCPUs (AMD EPYC, Intel Xeon).", "a search for forms and paths with the learned potential PET-OMat-S 1.0, which only proposes structures (193 atoms): 1,333 s on 8 vCPUs (Intel Xeon).", "a search for forms and paths with the learned potential PET-MAD-S 1.6, which only proposes structures (193 atoms): 2,955 s on 8 vCPUs (AMD EPYC).", "the choice of the next runs, with any further paths from the learned potential PET-OMat-S 1.0, 11 runs: 2 to 159 s each on 4 vCPUs (AMD EPYC, Intel Xeon).", "a r²SCAN single point in VASP, to screen a proposed structure, 60 runs (191 to 193 atoms): 1,320 to 4,473 s each on 16 vCPUs (AMD EPYC, Intel Xeon).", "a r²SCAN relaxation in VASP, with the guest's force constants, 5 runs (192 to 193 atoms): 5,378 to 12,198 s each on 32 vCPUs (AMD EPYC).", "a r²SCAN search for a saddle in VASP, with the guest's force constants and a descent to its ends, 7 runs (193 atoms): 8,825 to 14,301 s each on 32 vCPUs (AMD EPYC, Intel Xeon).", "a r²SCAN search for a saddle in VASP, from an elastic band, with the guest's force constants and a descent to its ends (193 atoms): 16,181 s on 32 vCPUs (AMD EPYC).", "PBEsol single points in VASP, with and without spin, 4 runs (192 to 193 atoms): 3,903 to 5,200 s each on 16 vCPUs (AMD EPYC, Intel Xeon).", "a search for single sites' forms with the learned potential PET-MAD-S 1.6, which only proposes structures, 2 runs (191 atoms): 573 to 1,244 s each on 4 vCPUs (AMD EPYC).", "a search for single sites' forms with the learned potential PET-OMat-S 1.0, which only proposes structures, 2 runs (191 atoms): 472 to 857 s each on 4 vCPUs (AMD EPYC).", "a r²SCAN relaxation in VASP, 2 runs (191 atoms): 2,771 to 3,642 s each on 32 vCPUs (Intel Xeon).", "a search for the guest's forms at a vacancy with the learned potential PET-OMat-S 1.0, which only proposes structures, 4 runs (192 atoms): 174 to 282 s each on 8 vCPUs (AMD EPYC, Intel Xeon).", "a search for the guest's forms at a vacancy with the learned potential PET-MAD-S 1.6, which only proposes structures, 2 runs (192 atoms): 288 to 349 s each on 8 vCPUs (Intel Xeon)."]}